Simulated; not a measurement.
{"property": "local vibrational modes of a defect", "host": "zinc-blende GaAs", "formula": "GaAs", "defect": "As on a site of Ga paired with N on a site of As", "symbol": "As_Ga–N_As", "charge": "0", "space_group_of_the_host": "F-43m", "series": ["Local modes of N on a site of As paired with another defect, in zinc-blende GaAs", "Local modes of As_Ga–N_As in zinc-blende GaAs, by charge", "Local modes of As_Ga–N_As(0) across hosts"], "method": "Every value is calculated by DFT, and not measured, in the plane-wave PAW program VASP 6.6.1, and is in the meta-GGA r²SCAN unless it's under another method's name. The cell has 64 sites, on the lattice of r²SCAN in our DFT code, with a shifted 2×2×2 k-mesh, a cutoff of 500 eV and the PAW files As_GW, Ga_d_GW and N_GW_new. Each run began with a rough one in PBEsol. The form and spin that it starts from were the lowest at this charge in HSE06, in a search of many sites, shapes and spins in our DFT code, on an earlier build, in which this charge is stable for some Fermi levels. That leaves out states whose carrier spreads into the host's bands. Such a search misses a lower form in about 4% of cases. r²SCAN relaxed that start, and moved the light atom (N#1) by ±0.02 Å along three axes. The other force constants began as the perfect supercell's in r²SCAN, with guessed springs for new bonds. Those that a local mode needs were then calculated, by further moves along it, until at least 95% of it lay along calculated moves. That analysis is by our own code. To compare methods, r²SCAN, the screened hybrid HSE06 and the GGAs PBEsol and RPBE were each set to relax the defect in a cell of 64 sites with one k-point, and to move it there along the highest of those modes, up to three (only the highest of a degenerate set), allowing for a small change in their shape. All keep that one lattice. Each method's own would change its values. There is no dispersion term, spin–orbit coupling, temperature or zero-point expansion of the lattice.", "lab_check": "For modes of heavier atoms, r²SCAN passed a check against 45 measured lines in semiconductors, with none in an oxide. It found no mode for one. Its harmonic values of the rest were 2.0% off on average and 9% at worst, and its changes between defects in one host were 8% off, with the right sign in 269 of the 270 that were over 3%. HSE06 was about 2% off, and PBEsol and RPBE 3 to 4% too low. Over both H and heavier atoms, 45 isotope shifts were 4.6% off. Most of the measured lines were read in abstracts, reviews and tables, and no mode in a gap of the host's bands was among them.", "known_error": "No larger cell was tried in this host. In silicon, a cell of this size with this k-mesh mostly gave wavenumbers up to 3% lower than one of 216 sites, and another structure for H beside Pt or Ag. Harder PAW files at 950 eV changed 115 defects' modes by 0.5% on average and 7% at most. Moving every atom changed three defects' by at most 0.2%. A mode near a band's edge can count as local in one cell and not in another, and one can be missed if it's weakly localised, above all in a gap, or if it lies mostly on a displaced neighbour. Under 1,000 cm⁻¹ HSE06's values, which come from its forces, are now and then rough. ", "definitions": "A local mode here lies outside the perfect crystal's phonon bands (over 1% above their top, or in a gap and 2.5% clear of them), and has at least 30% of its kinetic energy on the light atoms and their neighbours. The defect's other atoms may have modes of their own, which are given apart, and only where they were calculated and lie over 2% above the bands. The point group is that of the atoms within about 3 Å of the defect, to 0.05 Å. Modes that it makes degenerate are given as one, at their mean, since the cell's shape and its k-points can split them, and can lower the point group too. Wavenumbers are harmonic unless they're called anharmonic, and are for each element's commonest isotope. Whether a mode shows in infrared absorption or Raman scattering isn't calculated. A light atom's force constants and own wavenumbers are with every other atom held, along its three principal axes, and aren't lines of a spectrum. Its quartiles are those of the wavenumbers among which its kinetic energy along that axis is shared once all atoms move. Inside the host's bands these are rough, since they rest mostly on the perfect crystal's force constants, and are no sharp lines. A small v is a vacancy.", "structure_in_r²SCAN": {"shape": "One N lies 0.65 Å from a 4-fold site of As, with 3 Ga at 1.92 Å. One As lies on a 4-fold site of Ga, with 3 As at 2.50 Å and 1 N at 3.00 Å. Those two atoms are 3.00 Å apart.", "point_group": "C3v", "atoms_Å": {"N#1": "0.000 0.000 0.000", "Ga#2": "0.919 0.919 -1.419", "Ga#3": "0.919 -1.419 0.919", "Ga#4": "-1.419 0.919 0.919", "As#5": "-1.730 -1.730 -1.730"}, "largest_force_left_eV/Å": 0.006}, "electrons_in_r²SCAN": {"net_spin_μB": 0, "least_gap_within_one_spin_at_the_k_point_eV": 1.25, "energies_of_other_net_spins_above_it_unrelaxed_with_64_sites_and_one_k_point_eV": {"2 μB": 1.56}}, "top_of_the_host's_phonon_bands_in_r²SCAN": "285 cm⁻¹, from the force constants of a perfect cell of 216 sites. Those lack the long-range field of the longest longitudinal optical waves, which may lie higher, or in a gap. Without that field a gap among the optical bands can also close, and a mode in it then isn't listed.", "local_modes": [{"r²SCAN_wavenumber_cm⁻¹": 622, "degeneracy": 2, "split_in_this_cell_into_cm⁻¹": [622, 622], "lies": "118% above the host's phonon bands", "shares_of_its_kinetic_energy": {"N#1": 0.92, "Ga#2": 0.03, "Ga#3": 0.03, "Ga#4": 0.03}, "isotopes_in_r²SCAN": [{"change": "¹⁵N in place of ¹⁴N at N#1", "wavenumber_cm⁻¹": 603, "shift_cm⁻¹": -19.3}], "by_method_with_64_sites_and_one_k_point_cm⁻¹": {"r²SCAN": 628, "HSE06": 639, "PBEsol": 600, "RPBE": 594}, "methods'_range_as_%_of_their_mean": 7.4}, {"r²SCAN_wavenumber_cm⁻¹": 294, "degeneracy": 1, "lies": "3% above the host's phonon bands, but so near them that the longest longitudinal optical waves, which the cell lacks, may reach it", "shares_of_its_kinetic_energy": {"N#1": 0.24, "Ga#3": 0.16, "Ga#2": 0.16, "Ga#4": 0.16, "As#5": 0.03}, "moves_for_a_longest_of_1": {"N#1": "-0.58 -0.58 -0.58", "Ga#2": "0.20 0.21 -0.22", "Ga#3": "0.21 -0.23 0.20", "Ga#4": "-0.23 0.21 0.20", "As#5": "-0.08 -0.08 -0.08"}, "changes_of_bonds_with_those_moves": {"N#1–Ga#4": 0.49, "N#1–Ga#2": 0.49, "N#1–Ga#3": 0.49}, "direction_of_N#1's_move": "0° from a ⟨111⟩ direction", "isotopes_in_r²SCAN": [{"change": "¹⁵N in place of ¹⁴N at N#1", "wavenumber_cm⁻¹": 292, "shift_cm⁻¹": -2.1}], "by_method_with_64_sites_and_one_k_point_cm⁻¹": {"r²SCAN": 302, "HSE06": 306, "PBEsol": 292, "RPBE": 295}, "methods'_range_as_%_of_their_mean": 4.9}], "light_atoms_in_r²SCAN": [{"atom": "N#1", "neighbours_Å": {"Ga#4": 1.924, "Ga#2": 1.924, "Ga#3": 1.924}, "principal_axes": [{"axis": "0.68 0.06 -0.74", "force_constant_eV/Å²": 18.4, "own_wavenumber_cm⁻¹": 597, "quartiles_cm⁻¹": [620, 620, 620]}, {"axis": "0.46 -0.81 0.36", "force_constant_eV/Å²": 18.3, "own_wavenumber_cm⁻¹": 597, "quartiles_cm⁻¹": [620, 620, 620]}, {"axis": "0.58 0.58 0.58", "force_constant_eV/Å²": 3.07, "own_wavenumber_cm⁻¹": 244, "quartiles_cm⁻¹": [210, 240, 280]}]}], "bonds_by_method_with_64_sites_and_one_k_point_Å": {"mean from N#1 to Ga#4, Ga#2 and Ga#3": {"r²SCAN": 1.929, "HSE06": 1.918, "PBEsol": 1.935, "RPBE": 1.948}}, "host_crystal": {"primitive_cell_Å": ["2.8340 -2.8341 0.0000", "-2.8340 0.0000 -2.8340", "2.8340 2.8341 0.0000"], "supercell_matrices": {"64 sites": [[2, 4, 2], [2, 0, 2], [2, 0, -2]]}}, "run_times": ["r²SCAN relaxation, force constants and local modes, in VASP, in the small cell, on a 2×2×2 k-mesh (64 atoms): 3,099 s on 32 vCPUs (AMD EPYC).", "r²SCAN relaxation and displacements, in VASP, in the small cell (64 atoms): 1,581 s on 16 vCPUs (Intel Xeon).", "HSE06 relaxation and displacements, in VASP, in the small cell (64 atoms): 1,719 s on 32 vCPUs (Intel Xeon).", "PBEsol relaxation and displacements, in VASP, in the small cell (64 atoms): 515 s on 16 vCPUs (AMD EPYC).", "RPBE relaxation and displacements, in VASP, in the small cell (64 atoms): 521 s on 16 vCPUs (Intel Xeon).", "r²SCAN single point at another spin, in VASP, in the small cell (64 atoms): 118 s on 32 vCPUs (Intel Xeon)."]}